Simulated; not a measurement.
{"formula": "Rb3TaH8", "space_group": "C2/c", "property": "band gap", "method": {"name": "HSE06, without phonons or spin–orbit coupling, but for the values that name the coupling", "program": "dft", "known_error": "In our tests on 150 semiconductors to which it gave 1 to 4 eV, HSE06 missed the measured gap by 0.3 eV on average, and was up to about 1 eV too narrow in ionic ones."}, "notes": ["The change that spin–orbit coupling makes to the gap is from HSE06 made self-consistent with it.", "Coordinates of k are in the reciprocal axes of the conventional cell."], "structure": {"cell": {"a": 11.027, "b": 6.656, "c": 10.811, "beta": 104.99}, "sites": [["Rb", "4c", 0.25, 0.25, 0], ["Rb", "8f", 0.1243, 0.2438, 0.6233], ["Ta", "4e", 0, 0.2599, 0.25], ["H", "8f", 0.0605, 0.4539, 0.3777], ["H", "8f", 0.0429, 0.1526, 0.1114], ["H", "8f", 0.1238, 0.0691, 0.3273], ["H", "8f", 0.1435, 0.3691, 0.2245]], "relaxed_in": "r²SCAN", "starting_structure": "a guess, made by putting other elements into another crystal's structure, and relaxing or resizing it with learned potentials"}, "values": {"band_gap_eV": 3.67, "gap_type": "direct", "valence_top_at": "zone-boundary point k = (1, 0, 0)", "conduction_bottom_at": "zone-boundary point k = (1, 0, 0)", "least_direct_gap_eV": 3.67, "band_gap_with_spin_orbit_eV": 3.64, "least_direct_gap_with_spin_orbit_eV": 3.64}, "ground_state": {"method": "r²SCAN", "program": "dft", "energy_above_hull_meV_per_atom": 0, "band_gap_eV": 2.85, "band_gap_with_spin_orbit_eV": 2.83, "magnetic_order": "none"}, "run_times": {"this_property": ["HSE06 single point with band energies, 2 runs (24 atoms): 8 s (15 k-points, bands at 1 k-point) and 19 s (30 k-points, bands at 4 k-points) on 16 vCPUs.", "HSE06+SOC single point with band energies (24 atoms, 15 k-points, bands at 1 k-point): 53 s on 16 vCPUs (Intel Xeon).", "Together these used 21 vCPU-minutes."]}}